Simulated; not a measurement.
{"series": "The size of vanadium on a site of Ga in crystals with a gap, at the charge +1", "what_changes": "the host", "about": "These values are gathered from the members' own records, and the series may have further members that aren't given here. A pair of members is compared in the methods that have both. The methods disagree on it if two put it in opposite orders, each by more than any stated margin, and it's otherwise too close to tell if one is within that margin. Signs are counted likewise. A percentage is null where the mean size is within the margin. Agreement between methods doesn't show that they're right.", "quantities": [{"quantity": "the relaxation volume with the Fermi level tied to the conduction band's edge, in Å³", "methods_and_checks": ["Plane-wave PAW DFT, from supercells' stresses, with each method on its own lattice. Against measurements, and as a share of their mean size, HSE06 missed the volumes of 12 dopants in Si, Ge, GaAs and diamond by 20% on average, the pressure shifts of 16 levels in Si, Ge, GaAs and InP by 19%, and the traceless dipoles of 6 defects in Si and diamond by 26%, with every clear sign right. Most of those levels' shifts are largely the band's own. No other host was checked, and so no oxide or nitride."], "members": [{"member": "crystalline InGaZnO4 with Ga and Zn ordered", "HSE06": 6.3, "DD-r²SCAN": 6.4, "r²SCAN": 6.2}, {"member": "β-Ga2O3", "HSE06": 6.5, "DD-r²SCAN": 6.5, "r²SCAN": 6.5}], "agreement": {"margin": 0.7, "all methods": {"on_each_member's_sign": {"agree": 2, "disagree": 0}, "on_each_pair's_order": {"agree": 0, "disagree": 0, "too_close_to_tell": 1}}, "DD-r²SCAN against HSE06": {"on_each_member's_sign": {"agree": 2, "disagree": 0}, "on_each_pair's_order": {"agree": 0, "disagree": 0, "too_close_to_tell": 1}, "mean_difference": 0.05, "mean_absolute_difference_as_percent_of_the_mean_size": 0.8, "mean_absolute_difference_in_changes_between_members_as_percent_of_their_mean_size": null}, "r²SCAN against HSE06": {"on_each_member's_sign": {"agree": 2, "disagree": 0}, "on_each_pair's_order": {"agree": 0, "disagree": 0, "too_close_to_tell": 1}, "mean_difference": -0.05, "mean_absolute_difference_as_percent_of_the_mean_size": 0.8, "mean_absolute_difference_in_changes_between_members_as_percent_of_their_mean_size": null}}}]}